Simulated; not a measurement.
{"material": "P2₁2₁2₁ Ag₂GeO₃(011) on P4₂/mnm SnO₂(100)", "family": "junctions of semiconductors and insulators", "design": {"substrate": "SnO2", "film": "Ag2GeO3", "fit": 1}, "method": "One abrupt interface between two stoichiometric slabs in vacuum, at 0 K, with the film strained to the substrate. Indices are on the axes of each space group's standard setting. Each crystal was relaxed beforehand in r²SCAN+rVV10 in VASP. The learned potential PET-MAD ranked its faces and endings, and with D3 chose the arrangement, and but for magnetic metals and some other magnets set the film's thinning and inner displacements and each slab's far face, which DFT holds as they are. r²SCAN+rVV10 in our DFT code (PAW, 480 eV, dipole correction) relaxed up to 6 Å on each side of the interface, and the same atoms of each slab alone, for up to three pairs of endings. The values are those of the pair with the highest work of separation less the cost of its two cuts, which is the potential's less what the bare slabs gain in DFT. Band edges are those of the unstrained bulk crystals in HSE06, plus any spin–orbit shift from r²SCAN in VASP, lined up by the atoms' potentials in each slab's middle, and followed to the interface along any field there.", "check_against_measurements": {"summary": "The valence offsets were compared with published measurements on 103 pairs, whatever face was measured, and the conduction offsets on 40, many of them derived from measured gaps. They were 0.91 and 0.93 eV off (root mean square). Half of the valence offsets were within 0.38 eV, but 19 missed by over 1 eV, and the worst by 3.9 eV. Sorted afterwards, those with a face that is said to be made neutral by a partly filled plane, or with a warning of a field, did no better than predicting no change, and those with a gap of over 6 eV were about 1.2 eV off. The work and the dipole are unchecked. About a fifth of the library was added after this comparison: most of its magnets, ordered alloys and semimetals, every crystal of over 24 atoms, and those with Pr, Nd or a noble gas.", "properties": {"valence offset": {"bar": "missed, with a mean error in a change of 0.92 eV, against a bar of 0.35 and 1.76 for predicting no change", "least_change_taken_as_resolved": "0.95 eV"}, "conduction offset": {"bar": "missed, with a mean error in a change of 0.70 eV, against a bar of 0.35 and 1.42 for predicting no change", "least_change_taken_as_resolved": "0.95 eV"}}}, "warnings": ["Nothing tests how far the two crystals would react in time, or whether this interface could be grown. Other faces, endings or oxygen contents can give very different values."], "caution": "Some of these results are doubtful; see the notes after them.", "substrate": {"formula": "SnO2", "space_group": "P4_2/mnm", "lattice_lengths_A": [4.752, 4.752, 3.205], "face": "(100)", "cells_in_the_ending": 1, "outer_planes_before_relaxing": "O, Sn at 0.9 Å, O at 1.8 Å, O at 2.4 Å", "on_the_relaxed_bare_face": "each element's outermost atom lies at a depth of 0.0 Å for O and 1.0 Å for Sn", "hse06_gap_eV": 2.85, "r2scan_rvv10_gap_without_spin_orbit_coupling_eV": 1.75, "spin_orbit_coupling_included": true, "bare_ionisation_energy_eV": 9.28, "bare_electron_affinity_eV": 6.43}, "film": {"formula": "Ag2GeO3", "space_group": "P2_12_12_1", "lattice_lengths_A": [4.652, 6.931, 10.489], "face": "(011)", "cells_in_the_ending": 1, "outer_planes_before_relaxing": "Ag, AgO at 0.6 Å, O₂ at 1.1 Å, Ag at 1.4 Å (the cut goes through a plane of Ag₂, and leaves it partly filled, with Ag)", "on_the_relaxed_bare_face": "each element's outermost atom lies at a depth of 0.0 Å for O, 0.0 Å for Ag and 0.9 Å for Ge", "note": "The lattice lengths are the unstrained crystal's, and the bare levels the strained film's.", "hse06_gap_eV": 1.24, "r2scan_rvv10_gap_without_spin_orbit_coupling_eV": 0.4, "spin_orbit_coupling_included": true, "bare_ionisation_energy_eV": 6.46, "bare_electron_affinity_eV": 5.22}, "fit": "1 cell of Ag₂GeO₃(011) on 4 of SnO₂(100), with [100] along [010], in 60.9 Å² and 192 atoms; the film is strained by +2.2% and +2.0% in the plane and −2.8% along its normal", "values": {"valence_offset_eV": 1.53, "conduction_offset_eV": -0.09, "work_of_separation_J_per_m2": 1.32, "shortest_distance_across_A": 1.94, "interface_dipole_eV": -1.3, "alignment": "between types I and II, as the two conduction edges are nearly level"}, "standard_errors": {}, "definitions": {"valence_offset_eV": "The film's valence edge less the substrate's.", "conduction_offset_eV": "The film's conduction edge less the substrate's.", "work_of_separation_J_per_m2": "The energy to part the interface into two relaxed slabs, with the film still strained.", "shortest_distance_across_A": "The shortest distance between an atom of the substrate and one of the film.", "interface_dipole_eV": "How far joining raises the film's levels against the substrate's, from where a common vacuum level puts them."}, "search": ["the learned potential PET-MAD, with D3's dispersion, relaxed 48 placings of 3 pairs of endings, and has a work of separation of 1.23 J/m² for this one", "SnO₂ ends, before relaxing and in one cell of its face, in O, Sn at 0.9 Å, O at 1.8 Å, O at 2.4 Å", "Ag₂GeO₃ ends, before relaxing and in one cell of its face, in Ag, AgO at 0.6 Å, O₂ at 1.1 Å, Ag at 1.4 Å (the cut goes through a plane of Ag₂, and leaves it partly filled, with Ag)", "Ag₂GeO₃ is chiral, and the search may have laid it in either hand"], "other_endings": ["in the same DFT with Ag₂GeO₃ ending in Ag, Ag at 0.5 Å, O at 1.2 Å, O₂ at 1.6 Å (the cut goes through a plane of Ag₂, and leaves it partly filled, with Ag), which ranks 0.21 J/m² behind: valence offset +1.92 eV, conduction offset +0.30 eV, dipole −1.75 eV and work of separation 1.18 J/m², with a bare ionisation energy of 5.61 eV for Ag₂GeO₃ and O–Sn nearest across (its joined cell's furthest atom, of Ag, moved 1.69 Å; less sure, for a rearranged joined cell and a rearranged bare slab)", "in the same DFT with Ag₂GeO₃ ending in Ag, Ag at 0.5 Å, O at 1.2 Å, O₂ at 1.6 Å (the cut goes through a plane of Ag₂, and leaves it partly filled, with Ag), which ranks 0.83 J/m² behind: valence offset +2.42 eV, conduction offset +0.80 eV, dipole −1.24 eV and work of separation 0.54 J/m², with a bare ionisation energy of 5.63 eV for Ag₂GeO₃ and Ag–O nearest across (its joined cell's furthest atom, of Ag, moved 0.58 Å; less sure, for a field in a slab and charge in r²SCAN's own bands)"], "bonding": "shortest distance across 1.94 Å (Ge–O, the film's atom first); contacts within 1.17 times their covalent radii and 0.7 Å of both atoms' shortest: Ge–O 1.6 per nm² at 1.94 Å, O–Sn 4.9 per nm² at 2.04–2.22 Å, Ag–O 6.6 per nm² at 2.22–2.41 Å", "structure": {"cell_A": [[0.0, 4.752, 0.0], [-12.819, 0.0, 0.0], [0.0, 0.0, 53.76]], "symbols": "O Sn O O Sn O O Sn O O Sn O O Sn O O Sn O O Sn O O Sn O O Sn O O Sn O O Sn O O Sn O O Sn O O Sn O O Sn O O Sn O O Sn O O Sn O O Sn O O Sn O O Sn O O Sn O O Sn O O Sn O O Sn O O Sn O O Sn O O Sn O O Sn O O Sn O O Sn O O Sn O Ag Ag O O O Ag Ge O Ag O Ge O O Ge O Ag O Ge Ag O O O Ag Ag Ag Ag O O O Ag Ge O Ag O Ge O O Ge O Ag O Ge Ag O O O Ag Ag Ag Ag O O O Ag Ge O Ag O Ge O O Ge O Ag O Ge Ag O O O Ag Ag Ag Ag O O O Ag Ge O Ag O Ge O O Ge O Ag O Ge Ag O O O Ag Ag", "substrate_atoms": 96, "positions_from_the_learned_potential_A": [[-9.62, 1.73, 6.66], [-8.01, 2.32, 7.69], [-9.61, 3.43, 8.55], [-8.01, 0.97, 9.21], [-9.62, 0.01, 10.09], [-8.01, 3.82, 11.0], [-9.61, 1.45, 11.55], [-8.01, 2.38, 12.46], [-9.61, 3.3, 13.39], [-8.01, 0.92, 13.92], [-9.61, 0.0, 14.84], [-8.01, 3.83, 15.76], [-9.61, 1.45, 16.29], [-8.01, 2.38, 17.22], [-9.61, 3.3, 18.14], [-8.01, 0.92, 18.67], [-9.61, 0.0, 19.59], [-8.01, 3.83, 20.53], [-9.6, 1.44, 21.09], [-8.0, 2.38, 22.01], [-9.61, 3.29, 22.94], [-7.98, 1.03, 23.59], [-9.63, 4.7, 24.39], [-7.98, 4.0, 25.4], [-6.41, 1.73, 6.66], [-4.81, 2.32, 7.69], [-6.41, 3.43, 8.55], [-4.81, 0.97, 9.21], [-6.41, 0.01, 10.09], [-4.81, 3.82, 11.0], [-6.41, 1.45, 11.55], [-4.81, 2.38, 12.46], [-6.41, 3.3, 13.39], [-4.81, 0.92, 13.92], [-6.41, 0.0, 14.84], [-4.81, 3.83, 15.76], [-6.41, 1.45, 16.29], [-4.81, 2.38, 17.22], [-6.41, 3.3, 18.14], [-4.81, 0.92, 18.67], [-6.41, 0.0, 19.59], [-4.81, 3.83, 20.5], [-6.42, 1.45, 21.07], [-4.84, 2.41, 21.94], [-6.41, 3.37, 22.9], [-4.81, 1.08, 23.48], [-6.34, 0.02, 24.46], [-4.7, 3.9, 25.22], [-3.21, 1.73, 6.66], [-1.6, 2.32, 7.69], [-3.2, 3.43, 8.55], [-1.6, 0.97, 9.21], [-3.21, 0.01, 10.09], [-1.6, 3.82, 11.0], [-3.2, 1.45, 11.55], [-1.6, 2.38, 12.46], [-3.2, 3.3, 13.39], [-1.6, 0.92, 13.92], [-3.2, 0.0, 14.84], [-1.6, 3.83, 15.76], [-3.2, 1.45, 16.29], [-1.6, 2.38, 17.22], [-3.2, 3.3, 18.14], [-1.6, 0.92, 18.67], [-3.2, 0.0, 19.59], [-1.6, 3.83, 20.49], [-3.22, 1.43, 21.06], [-1.6, 2.37, 21.9], [-3.19, 3.33, 22.76], [-1.64, 1.02, 23.45], [-3.24, 4.71, 24.19], [-1.67, 3.96, 25.24], [-0.0, 1.73, 6.66], [-11.22, 2.32, 7.69], [-12.82, 3.43, 8.55], [-11.22, 0.97, 9.21], [-0.0, 0.01, 10.09], [-11.22, 3.82, 11.0], [-12.82, 1.45, 11.55], [-11.22, 2.38, 12.46], [0.0, 3.3, 13.39], [-11.22, 0.92, 13.92], [0.0, 0.0, 14.84], [-11.22, 3.83, 15.76], [0.0, 1.45, 16.29], [-11.22, 2.38, 17.22], [0.0, 3.3, 18.14], [-11.22, 0.92, 18.67], [0.0, 0.0, 19.59], [-11.21, 3.83, 20.52], [-12.81, 1.43, 21.06], [-11.21, 2.37, 21.98], [-0.02, 3.31, 22.86], [-11.2, 0.87, 23.42], [-0.01, 0.0, 24.32], [-11.3, 3.65, 25.28], [-2.22, 3.93, 47.1], [-7.95, 4.56, 47.03], [-10.5, 0.13, 47.09], [-0.26, 3.4, 47.06], [-4.24, 3.98, 47.02], [-9.56, 1.78, 46.25], [-11.87, 4.27, 46.22], [-6.09, 0.93, 45.84], [-1.98, 1.73, 45.65], [-8.03, 3.0, 45.43], [-4.74, 4.55, 45.49], [-11.14, 3.17, 44.98], [-12.7, 0.75, 45.18], [-6.7, 2.14, 44.69], [-3.51, 0.53, 44.47], [-9.05, 4.56, 44.07], [-5.41, 3.31, 44.37], [-11.99, 1.93, 44.04], [-1.96, 3.9, 43.71], [-7.26, 1.37, 43.24], [-10.74, 1.09, 43.14], [-0.38, 2.63, 43.02], [-3.86, 1.89, 42.68], [-9.25, 2.39, 42.25], [-6.01, 0.04, 42.19], [-11.47, 4.26, 41.75], [-2.23, 0.29, 41.54], [-4.62, 3.43, 41.21], [-7.93, 3.65, 41.14], [-0.61, 1.52, 40.82], [-3.29, 4.24, 40.42], [-9.81, 0.91, 40.2], [-6.22, 2.06, 40.16], [-11.91, 2.88, 39.98], [-8.57, 4.45, 39.74], [-2.35, 3.02, 39.52], [-4.02, 0.67, 39.29], [-10.63, 2.08, 39.1], [-7.31, 0.48, 38.82], [-0.17, 4.44, 38.66], [-9.38, 3.28, 38.65], [-3.08, 1.87, 38.36], [-5.78, 3.89, 38.0], [-11.21, 1.3, 37.67], [-1.74, 1.03, 37.6], [-4.14, 2.7, 37.28], [-7.71, 1.89, 37.05], [-0.33, 2.39, 36.63], [-9.9, 0.04, 36.57], [-2.54, 4.26, 36.13], [-6.13, 0.29, 35.92], [-8.52, 3.43, 35.59], [-11.83, 3.65, 35.52], [-4.51, 1.52, 35.21], [-7.18, 4.24, 34.8], [-0.89, 0.91, 34.58], [-10.12, 2.06, 34.54], [-2.99, 2.88, 34.36], [-12.47, 4.45, 34.12], [-6.25, 3.02, 33.9], [-7.92, 0.67, 33.67], [-1.7, 2.08, 33.48], [-11.21, 0.48, 33.2], [-4.07, 4.44, 33.04], [-0.46, 3.28, 33.03], [-6.98, 1.87, 32.74], [-9.68, 3.89, 32.38], [-2.29, 1.3, 32.05], [-5.63, 1.03, 31.98], [-8.04, 2.7, 31.66], [-11.61, 1.89, 31.44], [-4.22, 2.39, 31.01], [-0.98, 0.04, 30.95], [-6.49, 4.22, 30.54], [-9.84, 0.14, 30.08], [-12.32, 3.53, 29.98], [-2.96, 3.8, 30.17], [-8.41, 1.6, 29.53], [-11.09, 4.37, 28.99], [-5.03, 0.69, 28.94], [-1.1, 2.13, 29.13], [-6.77, 2.79, 28.73], [-3.6, 4.43, 28.69], [-10.49, 3.18, 27.8], [-11.86, 0.94, 28.11], [-5.5, 2.0, 27.8], [-2.39, 0.67, 27.94], [-8.15, 4.36, 27.74], [-4.08, 3.04, 27.71], [-11.35, 2.16, 26.52], [-0.6, 4.18, 27.28], [-5.99, 1.37, 26.26], [-9.99, 1.22, 25.95], [-0.01, 1.49, 25.79], [-2.36, 2.08, 26.22], [-8.07, 1.95, 26.43]], "relaxed_positions_A": [[-9.62, 1.73, 6.66], [-8.01, 2.32, 7.69], [-9.61, 3.43, 8.55], [-8.01, 0.97, 9.21], [-9.62, 0.01, 10.09], [-8.01, 3.82, 11.0], [-9.61, 1.45, 11.55], [-8.01, 2.38, 12.46], [-9.61, 3.3, 13.39], [-8.01, 0.92, 13.92], [-9.61, 0.0, 14.84], [-8.01, 3.83, 15.76], [-9.61, 1.45, 16.29], [-8.01, 2.38, 17.22], [-9.61, 3.3, 18.14], [-8.01, 0.92, 18.67], [-9.61, 0.0, 19.59], [-8.01, 3.83, 20.52], [-9.6, 1.45, 21.08], [-8.0, 2.38, 22.01], [-9.61, 3.29, 22.92], [-7.98, 1.02, 23.57], [-9.62, 4.69, 24.4], [-7.99, 3.98, 25.39], [-6.41, 1.73, 6.66], [-4.81, 2.32, 7.69], [-6.41, 3.43, 8.55], [-4.81, 0.97, 9.21], [-6.41, 0.01, 10.09], [-4.81, 3.82, 11.0], [-6.41, 1.45, 11.55], [-4.81, 2.38, 12.46], [-6.41, 3.3, 13.39], [-4.81, 0.92, 13.92], [-6.41, 0.0, 14.84], [-4.81, 3.83, 15.76], [-6.41, 1.45, 16.29], [-4.81, 2.38, 17.22], [-6.41, 3.3, 18.14], [-4.81, 0.92, 18.67], [-6.41, 0.0, 19.59], [-4.81, 3.83, 20.49], [-6.42, 1.45, 21.06], [-4.84, 2.41, 21.95], [-6.41, 3.38, 22.89], [-4.81, 1.07, 23.47], [-6.34, 0.02, 24.47], [-4.7, 3.88, 25.21], [-3.21, 1.73, 6.66], [-1.6, 2.32, 7.69], [-3.2, 3.43, 8.55], [-1.6, 0.97, 9.21], [-3.21, 0.01, 10.09], [-1.6, 3.82, 11.0], [-3.2, 1.45, 11.55], [-1.6, 2.38, 12.46], [-3.2, 3.3, 13.39], [-1.6, 0.92, 13.92], [-3.2, 0.0, 14.84], [-1.6, 3.83, 15.76], [-3.2, 1.45, 16.29], [-1.6, 2.38, 17.22], [-3.2, 3.3, 18.14], [-1.6, 0.92, 18.67], [-3.2, 0.0, 19.59], [-1.6, 3.82, 20.48], [-3.22, 1.43, 21.04], [-1.6, 2.37, 21.9], [-3.19, 3.34, 22.75], [-1.64, 1.0, 23.42], [-3.24, 4.71, 24.19], [-1.66, 3.93, 25.21], [-0.0, 1.73, 6.66], [-11.22, 2.32, 7.69], [-12.82, 3.43, 8.55], [-11.22, 0.97, 9.21], [-0.0, 0.01, 10.09], [-11.22, 3.82, 11.0], [-12.82, 1.45, 11.55], [-11.22, 2.38, 12.46], [0.0, 3.3, 13.39], [-11.22, 0.92, 13.92], [0.0, 0.0, 14.84], [-11.22, 3.83, 15.76], [0.0, 1.45, 16.29], [-11.22, 2.38, 17.22], [0.0, 3.3, 18.14], [-11.22, 0.92, 18.67], [0.0, 0.0, 19.59], [-11.21, 3.82, 20.51], [-12.81, 1.43, 21.05], [-11.2, 2.37, 21.98], [-0.01, 3.31, 22.84], [-11.2, 0.87, 23.4], [-0.0, -0.01, 24.31], [-11.3, 3.63, 25.25], [-2.24, 3.91, 47.06], [-7.98, 4.55, 46.98], [-10.53, 0.12, 47.04], [-0.28, 3.39, 47.01], [-4.26, 3.97, 46.97], [-9.58, 1.77, 46.2], [-11.89, 4.26, 46.17], [-6.11, 0.92, 45.79], [-2.0, 1.72, 45.6], [-8.05, 2.98, 45.38], [-4.76, 4.54, 45.44], [-11.16, 3.16, 44.93], [-12.72, 0.74, 45.13], [-6.72, 2.13, 44.64], [-3.53, 0.52, 44.42], [-9.07, 4.55, 44.02], [-5.43, 3.3, 44.32], [-12.01, 1.91, 43.99], [-1.98, 3.88, 43.67], [-7.28, 1.36, 43.19], [-10.76, 1.08, 43.09], [-0.4, 2.61, 42.97], [-3.88, 1.88, 42.63], [-9.27, 2.38, 42.2], [-6.03, 0.02, 42.14], [-11.49, 4.25, 41.7], [-2.26, 0.28, 41.49], [-4.64, 3.42, 41.16], [-7.95, 3.64, 41.09], [-0.64, 1.51, 40.77], [-3.31, 4.23, 40.37], [-9.83, 0.9, 40.15], [-6.24, 2.05, 40.11], [-11.94, 2.87, 39.93], [-8.59, 4.44, 39.69], [-2.37, 3.01, 39.47], [-4.04, 0.66, 39.24], [-10.65, 2.06, 39.05], [-7.33, 0.47, 38.77], [-0.2, 4.43, 38.61], [-9.41, 3.27, 38.6], [-3.1, 1.86, 38.31], [-5.81, 3.87, 37.95], [-11.23, 1.29, 37.62], [-1.76, 1.02, 37.55], [-4.16, 2.69, 37.23], [-7.74, 1.87, 37.0], [-0.35, 2.38, 36.58], [-9.92, 0.02, 36.52], [-2.56, 4.25, 36.08], [-6.15, 0.28, 35.87], [-8.54, 3.42, 35.54], [-11.85, 3.64, 35.47], [-4.53, 1.51, 35.16], [-7.2, 4.23, 34.76], [-0.91, 0.9, 34.53], [-10.14, 2.05, 34.49], [-3.01, 2.87, 34.31], [-12.49, 4.44, 34.07], [-6.27, 3.01, 33.85], [-7.94, 0.66, 33.62], [-1.73, 2.06, 33.43], [-11.23, 0.47, 33.15], [-4.09, 4.43, 33.0], [-0.48, 3.27, 32.98], [-7.0, 1.86, 32.7], [-9.7, 3.87, 32.33], [-2.31, 1.29, 32.0], [-5.65, 1.02, 31.93], [-8.06, 2.69, 31.61], [-11.63, 1.87, 31.39], [-4.25, 2.38, 30.96], [-1.0, 0.02, 30.91], [-6.53, 4.22, 30.49], [-9.88, 0.17, 30.06], [-12.34, 3.53, 29.92], [-2.96, 3.77, 30.12], [-8.43, 1.61, 29.49], [-11.11, 4.38, 28.95], [-5.06, 0.62, 28.86], [-1.16, 2.11, 29.11], [-6.76, 2.76, 28.68], [-3.61, 4.39, 28.63], [-10.49, 3.19, 27.78], [-11.88, 0.96, 28.08], [-5.49, 1.96, 27.75], [-2.4, 0.62, 27.88], [-8.15, 4.35, 27.76], [-4.06, 2.98, 27.67], [-11.36, 2.15, 26.51], [-0.6, 4.12, 27.28], [-6.01, 1.37, 26.2], [-10.0, 1.21, 25.94], [-0.01, 1.49, 25.74], [-2.35, 2.05, 26.18], [-8.11, 1.96, 26.46]], "largest_force_eV_per_A": 0.069}, "notes_on_the_results": {"warnings": ["Ag₂GeO₃'s bare levels, and so the dipole, are those of its partly filled plane, and may be far from a real surface's. So may the line-up, where the crystals hardly bond.", "The joined cell has rearranged, moving an atom of O in Ag₂GeO₃ by 1.5 Å, and another search could end elsewhere."]}, "run_times": ["structure search with the learned potential PET-MAD and D3 (192 atoms): 642 s on 16 vCPUs (AMD EPYC).", "r²SCAN+rVV10 potentials and edges of a bulk crystal in our DFT code, 2 runs (6 to 24 atoms): 6 to 10 s each on 16 vCPUs (AMD EPYC, Intel Xeon).", "HSE06 band edges of a bulk crystal in our DFT code (6 atoms): 5 s on 16 vCPUs (AMD EPYC).", "HSE06 band edges of a bulk crystal in our DFT code (24 atoms): 21 s on 60 vCPUs (AMD EPYC).", "r²SCAN+rVV10 relaxation of a slab in our DFT code, 7 runs (96 to 192 atoms): 92 to 1,233 s each on 16 vCPUs (AMD EPYC).", "r²SCAN+rVV10 single point of a slab in our DFT code, 7 runs (96 to 192 atoms): 57 to 435 s each on 16 vCPUs (AMD EPYC)."]}